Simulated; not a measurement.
{"series": "Adsorption of EtSH on bare Al₂O₃", "what_changes": "its form and face", "about": "These values are gathered from the members' own records, and the series may have further members that aren't given here. A pair of members is compared in the methods that have both. The methods disagree on it if two put it in opposite orders, each by more than any stated margin, and it's otherwise too close to tell if one is within that margin. Signs are counted likewise. A percentage is null where the mean size is within the margin. Agreement between methods doesn't show that they're right.", "quantities": [{"quantity": "adsorption energy, in eV", "methods_and_checks": ["Plane-wave PAW DFT, with one adsorbate in a periodic slab's cell. A learned potential proposed the poses, r²SCAN+rVV10 relaxed the best, and the other functionals took its lowest structure, which they relaxed again on metals and left as it was elsewhere, so another form may be lower in them. Each value is for the lowest structure found in which the adsorbate stays whole, counted from the clean slab and the free adsorbate, and is negative for binding. A member that reacted in every start, or in effect in its lowest structure, is missing. Reactions weren't searched for and no barrier was calculated, so a member with no remark on a lower product may be only metastable too. Members can also differ in their cell, as each one's coverage shows, and unlike surfaces in their slab's thickness and in how fully they're ended."], "members": [{"member": "bare α-Al₂O₃(0001)", "note": "0.7 per nm²; S bonded to the surface's Al at 2.42 Å; its class is unchecked against measurements", "r²SCAN+rVV10": -1.42, "rev-vdW-DF2": -1.29, "RPBE-D3": -1.34, "HSE06-D3": -1.54, "ωB97M-V": -1.39}, {"member": "bare α-Al₂O₃(1-102)", "note": "0.8 per nm²; S bonded to the surface's Al at 2.44 Å, hydrogen-bonded; the search also met a lower product of a reaction, at -1.57 eV in r²SCAN+rVV10; its class is unchecked against measurements", "r²SCAN+rVV10": -1.31, "rev-vdW-DF2": -1.17, "RPBE-D3": -1.18, "HSE06-D3": -1.41, "ωB97M-V": -1.26}, {"member": "bare amorphous Al₂O₃", "note": "0.9 per nm²; S bonded to the surface's Al at 2.42 Å; the search also met a lower product of a reaction, at -1.80 eV in r²SCAN+rVV10; its class is unchecked against measurements. ", "rev-vdW-DF2": -1.11, "RPBE-D3": -1.14, "HSE06-D3": -1.27, "ωB97M-V": -1.17}]}]}